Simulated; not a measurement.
{"material": "I4/mcm CuAl₂(110) on P2₁/c Ag₂SiS₃(10-1)", "family": "metals on semiconductors and insulators", "design": {"substrate": "Ag2SiS3", "film": "CuAl2", "fit": 1}, "method": "One abrupt interface between two stoichiometric slabs in vacuum, at 0 K, with the film strained to the substrate. Indices are on the axes of each space group's standard setting. Each crystal was relaxed beforehand in r²SCAN+rVV10 in VASP. The learned potential PET-MAD ranked its faces and endings, and with D3 chose the arrangement, and but for magnetic metals and some other magnets set the film's thinning and inner displacements and each slab's far face, which DFT holds as they are. r²SCAN+rVV10 in our DFT code (PAW, 480 eV, dipole correction) relaxed up to 6 Å on each side of the interface, and the same atoms of each slab alone, for up to three pairs of endings. The values are those of the pair with the highest work of separation less the cost of its two cuts, which is the potential's less what the bare slabs gain in DFT. Band edges are those of the unstrained bulk crystals in HSE06, plus any spin–orbit shift from r²SCAN in VASP, lined up by the atoms' potentials in each slab's middle, and followed to the interface along any field there.", "check_against_measurements": {"summary": "The barriers were compared with published measurements on 249 pairs, whatever face was measured and with a pair's two barriers related by its measured gap, and were 0.45 eV off for electrons and 0.53 for holes (root mean square), with the largest misses on wide gaps. Their differences between two substrates under one metal beat predicting none, though for electrons only narrowly without the gaps of over 5 eV, but those between two metals on one substrate didn't: they were 0.44 eV off against 0.38, though 70% of those measured at 0.2 eV or more had the right sign. The works were compared with those of 62 pairs, mostly from liquid drops on ceramics or glass and then raised by 28% (the median by which the solid metals' calculated surface energies exceed their liquids' measured surface tensions), and were 0.76 J/m² too high on average, most of all on nitrides, SiC and diamond, and their differences were worse than predicting none (1.04 against 0.54 J/m²). The dipole is unchecked. Where two metals' barriers were calculated to differ by 0.65 eV or more, the measured difference was typically a third of that, so a ranking of metals is the calculation's, and may not hold in real contacts. The 25 electron barriers that were calculated at 0.6 eV or less, with 1.5 eV or more for holes, were 0.5 eV too low on average. About a fifth of the library was added after this comparison: most of its magnets, ordered alloys and semimetals, every crystal of over 24 atoms, and those with Pr, Nd or a noble gas. Eleven electron barriers with those metals, seven of them Cr's, were then 0.77 eV off, or 0.43 without Cr on BN, which was 2.2 eV too low. Three more were stopped unfinished.", "properties": {"electron barrier": {"bar": "missed, with an error in a change of substrate of 0.63 eV, against a bar of 0.40 and 1.31 for predicting no change", "least_change_taken_as_resolved": "0.65 eV"}, "hole barrier": {"bar": "missed, with an error in a change of substrate of 0.80 eV, against a bar of 0.40 and 1.71 for predicting no change", "least_change_taken_as_resolved": "0.8 eV"}}, "failed": {"a barrier's change between two metals on one substrate": "an error of 0.44 eV, against a bar of 0.40 and 0.38 for predicting no change", "work of separation": "an error in a change of 1.04 J/m², against a bar of 0.45 and 0.54 for predicting no change"}}, "known_limit": "Against measurements of liquid metals on crystals with a gap, this method's works of separation did worse than predicting no change. They are those of ideal, clean faces, and can be many times the measured ones, above all on diamond, SiC and nitrides.", "warnings": ["Nothing tests how far the two crystals would react in time, or whether this interface could be grown. Other faces, endings or oxygen contents can give very different values."], "caution": "Some of these results are doubtful; see the notes after them.", "substrate": {"formula": "Ag2SiS3", "space_group": "P2_1/c", "lattice_lengths_A": [6.587, 6.612, 13.043], "face": "(10-1)", "cells_in_the_ending": 1, "outer_planes_before_relaxing": "Ag, S₂ at 0.7 Å, SiS at 1.4 Å, Ag₂ at 2.5 Å (the cut goes through a plane of S₃, and leaves it partly filled, with S₂)", "on_the_relaxed_bare_face": "each element's outermost atom lies at a depth of 0.0 Å for S, 0.1 Å for Ag and 0.8 Å for Si", "hse06_gap_eV": 2.51, "r2scan_rvv10_gap_without_spin_orbit_coupling_eV": 1.82, "spin_orbit_coupling_included": true, "bare_ionisation_energy_eV": 6.55, "bare_electron_affinity_eV": 4.04}, "film": {"formula": "CuAl2", "space_group": "I4/mcm", "lattice_lengths_A": [5.99, 5.99, 4.791], "face": "(110)", "cells_in_the_ending": 1, "outer_planes_before_relaxing": "Al₂, Al at 1.3 Å, Cu₂ at 2.1 Å, Al at 2.9 Å", "on_the_relaxed_bare_face": "each element's outermost atom lies at a depth of 0.0 Å for Al and 2.1 Å for Cu", "note": "The lattice lengths are the unstrained crystal's, and the bare levels the strained film's.", "bare_work_function_eV": 4.61}, "fit": "7 cells of CuAl₂(110) on 2 of Ag₂SiS₃(10-1), with [1-15] along [010], in 152.6 Å² and 270 atoms; the film is strained by +4.4% and +2.9% in the plane and −3.0% along its normal", "values": {"electron_barrier_eV": 1.07, "hole_barrier_eV": 1.44, "work_of_separation_J_per_m2": 1.14, "shortest_distance_across_A": 2.31, "interface_dipole_eV": -0.5}, "standard_errors": {}, "definitions": {"electron_barrier_eV": "The substrate's conduction edge less the Fermi level.", "hole_barrier_eV": "The Fermi level less the substrate's valence edge.", "work_of_separation_J_per_m2": "The energy to part the interface into two relaxed slabs, with the film still strained.", "shortest_distance_across_A": "The shortest distance between an atom of the substrate and one of the film.", "interface_dipole_eV": "How far joining raises the film's levels against the substrate's, from where a common vacuum level puts them."}, "search": ["the learned potential PET-MAD, with D3's dispersion, relaxed 32 placings of 2 pairs of endings, and has a work of separation of 1.23 J/m² for this one", "Ag₂SiS₃ ends, before relaxing and in one cell of its face, in Ag, S₂ at 0.7 Å, SiS at 1.4 Å, Ag₂ at 2.5 Å (the cut goes through a plane of S₃, and leaves it partly filled, with S₂)", "CuAl₂ ends, before relaxing and in one cell of its face, in Al₂, Al at 1.3 Å, Cu₂ at 2.1 Å, Al at 2.9 Å"], "other_endings": ["in the same DFT with CuAl₂ ending in Al, Cu₂ at 0.8 Å, Al at 1.5 Å, Al₂ at 2.9 Å, which ranks 0.61 J/m² behind: electron barrier 0.26 eV, hole barrier 2.24 eV, dipole +0.24 eV and work of separation 0.54 J/m², with a bare work function of 4.55 eV for CuAl₂ and Cu–S nearest across (its joined cell's furthest atom, of Ag, moved 2.44 Å; less sure, for charge in r²SCAN's own bands, a rearranged joined cell and the start of a reaction or of mixing)"], "bonding": "shortest distance across 2.31 Å (Al–S, the film's atom first); contacts within 1.17 times their covalent radii and 0.7 Å of both atoms' shortest: Al–S 5.9 per nm² at 2.31–2.61 Å, Al–Ag 17.0 per nm² at 2.45–3.07 Å, Cu–Ag 1.3 per nm² at 2.81–3.08 Å", "structure": {"cell_A": [[-13.223, 0.0, 0.0], [-6.612, -11.539, 0.0], [0.0, 0.0, 44.8]], "symbols": "Ag S S S Si Ag Ag Ag Si S S S S S S Si Ag Ag Ag Ag Si S S S S S S Si Ag Ag Ag Ag Si S S S S S S Si Ag Ag Ag Ag Si S S S S S S Si Ag Ag Ag Ag Si S S S S S S Si Ag Ag Ag Si S S S Ag Ag S S S Si Ag Ag Ag Si S S S S S S Si Ag Ag Ag Ag Si S S S S S S Si Ag Ag Ag Ag Si S S S S S S Si Ag Ag Ag Ag Si S S S S S S Si Ag Ag Ag Ag Si S S S S S S Si Ag Ag Ag Si S S S Ag Al Cu Cu Al Al Al Al Cu Cu Al Al Al Al Cu Cu Al Al Al Al Cu Cu Al Al Al Al Cu Cu Al Al Al Al Cu Cu Al Al Al Al Cu Cu Al Al Al Al Cu Cu Al Al Al Al Cu Cu Al Al Al Al Cu Cu Al Al Al Al Cu Cu Al Al Al Al Cu Cu Al Al Al Al Cu Cu Al Al Al Al Cu Cu Al Al Al Al Cu Cu Al Al Al Al Cu Cu Al Al Al Al Cu Cu Al Al Al Al Cu Cu Al Al Al Al Cu Cu Al Al Al Al Cu Cu Al Al Al Al Cu Cu Al Al Al", "substrate_atoms": 144, "positions_from_the_learned_potential_A": [[-10.56, -1.68, 6.75], [-8.35, -2.65, 6.67], [-9.03, -10.72, 6.63], [-12.4, -0.24, 7.31], [-7.93, -0.73, 7.42], [-9.87, -9.7, 8.69], [-9.43, -3.17, 8.99], [-12.32, -7.91, 9.77], [-12.37, -0.52, 9.46], [-7.88, -0.79, 9.65], [-8.23, -8.12, 9.84], [-7.74, -4.74, 10.01], [-11.37, -2.22, 10.21], [-11.67, -10.32, 10.43], [-10.98, -6.04, 10.65], [-8.81, -6.32, 10.77], [-9.38, -11.06, 11.19], [-13.04, -3.54, 11.78], [-7.01, -9.05, 11.98], [-10.65, -1.76, 12.62], [-10.94, -6.26, 12.84], [-8.79, -6.56, 12.96], [-8.24, -2.27, 13.18], [-8.62, -10.31, 13.4], [-11.93, -7.97, 13.53], [-11.55, -4.47, 13.75], [-12.09, -0.19, 13.96], [-7.64, -0.48, 14.09], [-7.34, -4.98, 14.3], [-10.14, -9.09, 15.06], [-9.69, -3.28, 15.16], [-12.49, -7.39, 15.92], [-12.2, -0.36, 16.13], [-7.74, -0.65, 16.25], [-8.29, -7.9, 16.47], [-7.91, -4.4, 16.69], [-11.21, -2.07, 16.82], [-11.59, -10.1, 17.04], [-11.05, -5.82, 17.25], [-8.89, -6.11, 17.38], [-9.19, -10.61, 17.59], [-13.0, -3.18, 18.35], [-6.83, -8.92, 18.45], [-10.65, -1.48, 19.21], [-10.94, -5.99, 19.42], [-8.79, -6.28, 19.54], [-8.24, -1.99, 19.76], [-8.62, -10.03, 19.98], [-11.93, -7.7, 20.11], [-11.55, -4.19, 20.33], [-12.09, -11.45, 20.55], [-7.64, -0.2, 20.67], [-7.34, -4.7, 20.88], [-10.03, -8.83, 21.67], [-9.68, -2.85, 21.78], [-12.5, -7.76, 22.51], [-18.83, -11.51, 22.71], [-7.76, -0.23, 22.85], [-8.52, -7.9, 23.57], [-8.03, -4.3, 23.31], [-10.93, -1.4, 23.52], [-11.61, -9.83, 23.8], [-11.3, -5.75, 23.48], [-9.14, -5.96, 23.9], [-4.15, -0.24, 25.84], [-12.46, -3.26, 22.96], [-8.14, -9.69, 26.25], [-11.62, -5.5, 25.57], [-9.5, -5.63, 26.09], [-12.83, -7.0, 26.42], [-12.15, -3.49, 25.88], [-8.84, -3.05, 26.8], [-3.95, -1.68, 6.75], [-1.73, -2.65, 6.67], [-15.64, -10.72, 6.63], [-5.78, -0.24, 7.31], [-1.32, -0.73, 7.42], [-16.49, -9.7, 8.69], [-2.81, -3.17, 8.99], [-5.71, -7.91, 9.77], [-5.76, -0.52, 9.46], [-1.27, -0.79, 9.65], [-14.84, -8.12, 9.84], [-14.36, -4.74, 10.01], [-4.76, -2.22, 10.21], [-18.28, -10.32, 10.43], [-4.37, -6.04, 10.65], [-15.42, -6.32, 10.77], [-15.99, -11.06, 11.19], [-6.43, -3.54, 11.78], [-13.62, -9.05, 11.98], [-4.04, -1.76, 12.62], [-4.33, -6.26, 12.84], [-15.4, -6.56, 12.96], [-1.63, -2.27, 13.18], [-15.23, -10.31, 13.4], [-5.32, -7.97, 13.53], [-4.94, -4.47, 13.75], [-5.48, -0.19, 13.96], [-1.03, -0.48, 14.09], [-13.95, -4.98, 14.3], [-16.75, -9.09, 15.06], [-3.08, -3.28, 15.16], [-5.88, -7.39, 15.92], [-5.59, -0.36, 16.13], [-1.13, -0.65, 16.25], [-14.9, -7.9, 16.47], [-14.52, -4.4, 16.69], [-4.6, -2.07, 16.82], [-18.21, -10.1, 17.04], [-4.44, -5.82, 17.25], [-15.5, -6.11, 17.38], [-15.8, -10.61, 17.59], [-6.39, -3.18, 18.35], [-13.45, -8.92, 18.45], [-4.04, -1.48, 19.21], [-4.33, -5.99, 19.42], [-15.4, -6.28, 19.54], [-1.63, -1.99, 19.76], [-15.23, -10.03, 19.98], [-5.32, -7.7, 20.11], [-4.94, -4.19, 20.33], [-18.7, -11.45, 20.55], [-1.03, -0.2, 20.67], [-13.95, -4.7, 20.88], [-16.82, -8.99, 21.59], [-3.22, -2.87, 21.82], [-6.57, -7.46, 22.18], [-12.23, -11.52, 22.73], [-1.12, -0.36, 22.84], [-14.89, -8.0, 23.03], [-14.75, -4.28, 23.33], [-4.68, -1.64, 23.61], [-18.39, -9.62, 23.5], [-4.46, -5.93, 23.27], [-15.56, -6.17, 23.67], [-17.53, -10.49, 25.63], [-6.98, -2.19, 24.97], [-13.98, -9.39, 25.12], [-4.59, -5.84, 25.37], [-15.87, -6.54, 25.88], [-6.07, -7.23, 25.93], [-4.72, -3.78, 25.84], [-14.21, -3.31, 27.19], [-11.0, -3.36, 38.17], [-11.47, -0.89, 37.82], [-9.1, -1.71, 37.82], [-13.36, -2.54, 37.19], [-10.54, -2.03, 35.76], [-11.45, -4.69, 35.76], [-13.35, -2.54, 34.42], [-9.1, -1.71, 33.74], [-11.47, -0.89, 33.74], [-10.99, -3.36, 33.05], [-12.87, -1.15, 31.73], [-13.86, -3.95, 31.69], [-10.97, -3.47, 30.53], [-11.47, -0.89, 29.47], [-9.1, -1.72, 29.56], [-13.4, -2.48, 29.52], [-10.05, -0.68, 27.28], [-11.18, -3.05, 27.98], [-10.05, -8.31, 38.17], [-10.52, -5.83, 37.82], [-8.16, -6.66, 37.82], [-12.41, -7.48, 37.19], [-9.6, -6.97, 35.76], [-10.51, -9.64, 35.76], [-12.41, -7.48, 34.42], [-8.16, -6.66, 33.74], [-10.52, -5.83, 33.74], [-10.05, -8.3, 33.05], [-11.97, -6.17, 31.67], [-12.84, -8.79, 31.66], [-10.03, -8.36, 30.4], [-10.56, -5.86, 29.57], [-8.19, -6.71, 29.7], [-12.3, -7.46, 28.85], [-9.48, -7.33, 27.75], [-10.44, -9.76, 27.5], [-6.27, -5.01, 38.17], [-6.74, -2.53, 37.82], [-4.38, -3.36, 37.82], [-8.63, -4.18, 37.19], [-5.82, -3.67, 35.76], [-6.73, -6.34, 35.76], [-8.63, -4.19, 34.42], [-4.38, -3.36, 33.74], [-6.74, -2.54, 33.74], [-6.27, -5.01, 33.05], [-8.21, -2.88, 31.7], [-9.11, -5.53, 31.71], [-6.31, -4.96, 30.44], [-6.77, -2.46, 29.66], [-4.48, -3.34, 29.63], [-8.66, -4.25, 29.22], [-6.25, -3.71, 27.64], [-6.73, -6.2, 27.89], [-18.55, -9.95, 38.17], [-5.8, -7.48, 37.82], [-16.66, -8.31, 37.82], [-7.69, -9.13, 37.19], [-18.1, -8.62, 35.76], [-19.01, -11.29, 35.76], [-7.69, -9.13, 34.42], [-16.66, -8.31, 33.74], [-5.8, -7.48, 33.74], [-18.55, -9.95, 33.05], [-7.22, -7.84, 31.72], [-8.15, -10.43, 31.7], [-18.58, -9.97, 30.37], [-5.76, -7.52, 29.7], [-16.58, -8.3, 29.41], [-7.63, -9.14, 28.95], [-5.07, -8.7, 27.61], [-19.29, -11.23, 27.5], [-14.77, -6.66, 38.17], [-15.24, -4.18, 37.82], [-12.88, -5.01, 37.82], [-3.91, -5.83, 37.19], [-14.32, -5.32, 35.76], [-15.23, -7.99, 35.76], [-3.91, -5.83, 34.42], [-12.88, -5.01, 33.74], [-15.24, -4.18, 33.74], [-14.77, -6.66, 33.05], [-3.48, -4.49, 31.68], [-4.31, -7.18, 31.69], [-14.66, -6.75, 30.37], [-15.33, -4.15, 29.47], [-12.9, -4.99, 29.55], [-3.97, -5.83, 29.27], [-14.6, -5.89, 27.8], [-15.64, -9.51, 27.17], [-7.22, -0.06, 38.17], [-14.3, -9.13, 37.82], [-11.94, -9.96, 37.82], [-16.19, -10.78, 37.19], [-13.38, -10.27, 35.76], [-7.67, -1.4, 35.76], [-16.19, -10.78, 34.42], [-11.94, -9.95, 33.74], [-14.3, -9.13, 33.74], [-7.22, -0.06, 33.05], [-15.67, -9.36, 31.66], [-10.04, -0.59, 31.7], [-7.06, -0.03, 30.36], [-14.22, -9.12, 29.42], [-11.88, -9.9, 29.57], [-16.13, -10.79, 29.45], [-13.05, -10.29, 27.38], [-7.34, -1.16, 27.54], [-2.49, -1.71, 38.17], [-9.58, -10.78, 37.82], [-0.6, -0.06, 37.82], [-4.86, -0.89, 37.19], [-2.04, -0.38, 35.76], [-2.95, -3.04, 35.76], [-4.85, -0.89, 34.42], [-0.6, -0.06, 33.74], [-9.58, -10.78, 33.74], [-2.49, -1.71, 33.05], [-11.01, -11.08, 31.67], [-5.32, -2.15, 31.7], [-2.67, -1.66, 30.39], [-9.57, -10.8, 29.59], [-0.64, -0.05, 29.67], [-4.84, -0.83, 28.75], [-2.02, -0.5, 27.51], [-3.39, -2.85, 27.54]], "relaxed_positions_A": [[-10.56, -1.68, 6.75], [-8.35, -2.65, 6.67], [-9.03, -10.72, 6.63], [-12.4, -0.24, 7.31], [-7.93, -0.73, 7.42], [-9.87, -9.7, 8.69], [-9.43, -3.17, 8.99], [-12.32, -7.91, 9.77], [-12.37, -0.52, 9.46], [-7.88, -0.79, 9.65], [-8.23, -8.12, 9.84], [-7.74, -4.74, 10.01], [-11.37, -2.22, 10.21], [-11.67, -10.32, 10.43], [-10.98, -6.04, 10.65], [-8.81, -6.32, 10.77], [-9.38, -11.06, 11.19], [-13.04, -3.54, 11.78], [-7.01, -9.05, 11.98], [-10.65, -1.76, 12.62], [-10.94, -6.26, 12.84], [-8.79, -6.56, 12.96], [-8.24, -2.27, 13.18], [-8.62, -10.31, 13.4], [-11.93, -7.97, 13.53], [-11.55, -4.47, 13.75], [-12.09, -0.19, 13.96], [-7.64, -0.48, 14.09], [-7.34, -4.98, 14.3], [-10.14, -9.09, 15.06], [-9.69, -3.28, 15.16], [-12.49, -7.39, 15.92], [-12.2, -0.36, 16.13], [-7.74, -0.65, 16.25], [-8.29, -7.9, 16.47], [-7.91, -4.4, 16.69], [-11.21, -2.07, 16.82], [-11.59, -10.1, 17.04], [-11.05, -5.82, 17.25], [-8.89, -6.11, 17.38], [-9.19, -10.61, 17.59], [-13.0, -3.18, 18.35], [-6.83, -8.92, 18.45], [-10.65, -1.48, 19.21], [-10.94, -5.99, 19.42], [-8.79, -6.28, 19.54], [-8.24, -1.99, 19.76], [-8.62, -10.03, 19.98], [-11.93, -7.7, 20.11], [-11.55, -4.19, 20.33], [-12.09, -11.45, 20.55], [-7.64, -0.2, 20.67], [-7.34, -4.7, 20.88], [-10.04, -8.85, 21.69], [-9.64, -2.88, 21.79], [-12.48, -7.66, 22.53], [-18.82, -11.52, 22.7], [-7.77, -0.2, 22.85], [-8.54, -7.89, 23.57], [-7.99, -4.3, 23.31], [-10.93, -1.43, 23.49], [-11.6, -9.77, 23.75], [-11.28, -5.67, 23.49], [-9.13, -5.94, 23.9], [-4.58, -0.46, 26.08], [-12.48, -3.26, 22.94], [-8.02, -9.61, 26.32], [-11.59, -5.43, 25.59], [-9.47, -5.61, 26.1], [-12.82, -6.92, 26.42], [-12.09, -3.42, 25.98], [-8.75, -3.06, 26.85], [-3.95, -1.68, 6.75], [-1.73, -2.65, 6.67], [-15.64, -10.72, 6.63], [-5.78, -0.24, 7.31], [-1.32, -0.73, 7.42], [-16.49, -9.7, 8.69], [-2.81, -3.17, 8.99], [-5.71, -7.91, 9.77], [-5.76, -0.52, 9.46], [-1.27, -0.79, 9.65], [-14.84, -8.12, 9.84], [-14.36, -4.74, 10.01], [-4.76, -2.22, 10.21], [-18.28, -10.32, 10.43], [-4.37, -6.04, 10.65], [-15.42, -6.32, 10.77], [-15.99, -11.06, 11.19], [-6.43, -3.54, 11.78], [-13.62, -9.05, 11.98], [-4.04, -1.76, 12.62], [-4.33, -6.26, 12.84], [-15.4, -6.56, 12.96], [-1.63, -2.27, 13.18], [-15.23, -10.31, 13.4], [-5.32, -7.97, 13.53], [-4.94, -4.47, 13.75], [-5.48, -0.19, 13.96], [-1.03, -0.48, 14.09], [-13.95, -4.98, 14.3], [-16.75, -9.09, 15.06], [-3.08, -3.28, 15.16], [-5.88, -7.39, 15.92], [-5.59, -0.36, 16.13], [-1.13, -0.65, 16.25], [-14.9, -7.9, 16.47], [-14.52, -4.4, 16.69], [-4.6, -2.07, 16.82], [-18.21, -10.1, 17.04], [-4.44, -5.82, 17.25], [-15.5, -6.11, 17.38], [-15.8, -10.61, 17.59], [-6.39, -3.18, 18.35], [-13.45, -8.92, 18.45], [-4.04, -1.48, 19.21], [-4.33, -5.99, 19.42], [-15.4, -6.28, 19.54], [-1.63, -1.99, 19.76], [-15.23, -10.03, 19.98], [-5.32, -7.7, 20.11], [-4.94, -4.19, 20.33], [-18.7, -11.45, 20.55], [-1.03, -0.2, 20.67], [-13.95, -4.7, 20.88], [-16.8, -8.97, 21.59], [-3.23, -2.86, 21.85], [-6.54, -7.51, 22.23], [-12.23, -11.49, 22.74], [-1.12, -0.36, 22.83], [-14.87, -7.97, 23.01], [-14.76, -4.26, 23.34], [-4.68, -1.61, 23.61], [-18.36, -9.62, 23.48], [-4.46, -5.92, 23.27], [-15.57, -6.16, 23.69], [-17.62, -10.45, 25.68], [-6.94, -2.11, 25.03], [-13.99, -9.42, 25.12], [-4.59, -5.85, 25.37], [-15.88, -6.59, 25.9], [-6.12, -7.21, 25.96], [-4.71, -3.79, 25.86], [-14.27, -3.07, 27.07], [-11.0, -3.37, 38.2], [-11.47, -0.9, 37.85], [-9.1, -1.73, 37.85], [-13.36, -2.55, 37.22], [-10.54, -2.04, 35.79], [-11.45, -4.71, 35.79], [-13.36, -2.55, 34.45], [-9.1, -1.73, 33.77], [-11.47, -0.9, 33.77], [-11.0, -3.37, 33.08], [-12.87, -1.19, 31.75], [-13.85, -3.97, 31.73], [-10.99, -3.48, 30.61], [-11.47, -0.92, 29.46], [-9.13, -1.75, 29.61], [-13.39, -2.53, 29.53], [-10.07, -0.71, 27.24], [-11.06, -3.15, 28.07], [-10.05, -8.32, 38.2], [-10.52, -5.84, 37.85], [-8.16, -6.67, 37.85], [-12.41, -7.49, 37.22], [-9.6, -6.98, 35.79], [-10.51, -9.65, 35.79], [-12.41, -7.5, 34.45], [-8.16, -6.67, 33.77], [-10.52, -5.85, 33.77], [-10.05, -8.32, 33.08], [-11.97, -6.2, 31.7], [-12.86, -8.81, 31.68], [-10.02, -8.36, 30.44], [-10.56, -5.84, 29.57], [-8.19, -6.71, 29.72], [-12.32, -7.45, 28.92], [-9.5, -7.35, 27.78], [-10.41, -9.8, 27.47], [-6.27, -5.02, 38.2], [-6.74, -2.55, 37.85], [-4.38, -3.37, 37.85], [-8.63, -4.2, 37.22], [-5.82, -3.69, 35.79], [-6.73, -6.35, 35.79], [-8.63, -4.2, 34.45], [-4.38, -3.37, 33.77], [-6.74, -2.55, 33.77], [-6.27, -5.02, 33.08], [-8.21, -2.88, 31.74], [-9.12, -5.54, 31.74], [-6.29, -4.99, 30.5], [-6.77, -2.44, 29.71], [-4.47, -3.36, 29.67], [-8.63, -4.24, 29.31], [-6.19, -3.71, 27.7], [-6.72, -6.18, 27.94], [-18.55, -9.97, 38.2], [-5.8, -7.49, 37.85], [-16.66, -8.32, 37.85], [-7.69, -9.14, 37.22], [-18.1, -8.63, 35.79], [-19.01, -11.3, 35.79], [-7.69, -9.14, 34.45], [-16.66, -8.32, 33.77], [-5.8, -7.49, 33.77], [-18.55, -9.97, 33.08], [-7.25, -7.86, 31.75], [-8.15, -10.46, 31.73], [-18.57, -10.0, 30.39], [-5.77, -7.55, 29.74], [-16.6, -8.34, 29.42], [-7.64, -9.17, 29.04], [-5.11, -8.72, 27.63], [-19.33, -11.29, 27.49], [-14.77, -6.67, 38.2], [-15.24, -4.2, 37.85], [-12.88, -5.02, 37.85], [-3.91, -5.85, 37.22], [-14.32, -5.34, 35.79], [-15.23, -8.0, 35.79], [-3.91, -5.85, 34.45], [-12.88, -5.02, 33.77], [-15.24, -4.2, 33.77], [-14.77, -6.67, 33.08], [-3.46, -4.5, 31.71], [-4.3, -7.19, 31.72], [-14.71, -6.73, 30.32], [-15.32, -4.16, 29.43], [-12.89, -5.01, 29.61], [-3.97, -5.85, 29.3], [-14.5, -5.7, 27.7], [-15.64, -9.55, 27.16], [-7.22, -0.08, 38.2], [-14.3, -9.14, 37.85], [-11.94, -9.97, 37.85], [-16.19, -10.79, 37.22], [-13.38, -10.28, 35.79], [-7.67, -1.41, 35.79], [-16.19, -10.79, 34.45], [-11.94, -9.97, 33.77], [-14.3, -9.14, 33.77], [-7.22, -0.08, 33.08], [-15.67, -9.39, 31.68], [-10.05, -0.57, 31.74], [-7.08, -0.01, 30.38], [-14.23, -9.13, 29.42], [-11.87, -9.89, 29.6], [-16.12, -10.82, 29.43], [-13.02, -10.23, 27.39], [-7.31, -1.12, 27.57], [-2.5, -1.72, 38.2], [-9.58, -10.79, 37.85], [-0.6, -0.08, 37.85], [-4.86, -0.9, 37.22], [-2.04, -0.39, 35.79], [-2.95, -3.06, 35.79], [-4.85, -0.9, 34.45], [-0.6, -0.08, 33.77], [-9.58, -10.79, 33.77], [-2.49, -1.72, 33.08], [-11.01, -11.08, 31.71], [-5.29, -2.17, 31.74], [-2.64, -1.68, 30.41], [-9.56, -10.81, 29.64], [-0.65, -0.11, 29.68], [-4.84, -0.84, 28.89], [-2.11, -0.43, 27.48], [-3.42, -2.83, 27.58]], "largest_force_eV_per_A": 0.027}, "notes_on_the_results": {"warnings": ["Ag₂SiS₃'s bare levels, and so the dipole, are those of its partly filled plane, and may be far from a real surface's. So may the line-up, where the crystals hardly bond.", "The joined cell has rearranged, moving an atom of Ag in Ag₂SiS₃ by 3.2 Å and an atom of Al in CuAl₂ by 1.7 Å, and another search could end elsewhere.", "The crystals have begun to react or mix, and the values include that. These atoms have lost at least half of their shortest bonds to their own crystal, and are bonded to the other: 3 Ag of Ag₂SiS₃ (from S to Al)."]}, "run_times": ["structure search with the learned potential PET-MAD and D3 (270 atoms): 907 s on 16 vCPUs (AMD EPYC).", "r²SCAN+rVV10 potentials and edges of a bulk crystal in our DFT code (24 atoms): 13 s on 16 vCPUs (AMD EPYC).", "HSE06 band edges of a bulk crystal in our DFT code (24 atoms): 30 s on 60 vCPUs (AMD EPYC).", "r²SCAN+rVV10 relaxation of a slab in our DFT code, 5 runs (126 to 270 atoms): 179 to 1,587 s each on 16 vCPUs (Intel Xeon).", "r²SCAN+rVV10 single point of a slab in our DFT code, 2 runs (270 atoms): 577 to 880 s each on 60 vCPUs (Intel Xeon).", "r²SCAN+rVV10 single point of a slab in our DFT code, 3 runs (126 to 144 atoms): 192 to 378 s each on 16 vCPUs (AMD EPYC)."]}